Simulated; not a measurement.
{"formula": "AlSe", "space_group": "P6_3mc", "property": "band gap", "method": {"name": "HSE06, without phonons or spin–orbit coupling, but for the values that name the coupling", "program": "dft", "known_error": "In our tests on 150 semiconductors to which it gave 1 to 4 eV, HSE06 missed the measured gap by 0.3 eV on average, and was up to about 1 eV too narrow in ionic ones."}, "caution": "The crystal's structure or ground state is in some doubt; see the notes after the results.", "values": {"band_gap_eV": 1.84, "gap_type": "indirect", "valence_top_at": "Γ", "conduction_bottom_at": "M", "least_direct_gap_eV": 2.95, "least_direct_gap_at": "Γ", "band_gap_with_spin_orbit_eV": 1.82}, "structure": {"cell": {"a": 3.746, "c": 32.928}, "sites": [["Al", "2a", 0, 0, 0], ["Al", "2a", 0, 0, 0.0783], ["Al", "2b", "1/3", "2/3", 0.2503], ["Al", "2b", "1/3", "2/3", 0.3286], ["Se", "2a", 0, 0, 0.2155], ["Se", "2a", 0, 0, 0.3634], ["Se", "2b", "1/3", "2/3", 0.1131], ["Se", "2b", "1/3", "2/3", 0.9652]], "relaxed_in": "r²SCAN+rVV10", "starting_structure": "a guess, made by putting other elements into another crystal's structure, and relaxing or resizing it with learned potentials"}, "ground_state": {"method": "r²SCAN+rVV10", "program": "dft", "energy_above_hull_meV_per_atom": 11, "band_gap_eV": 1.46, "magnetic_order": "none"}, "notes_on_the_results": {"notes": ["The gap with spin–orbit coupling is HSE06's, less the 0.02 eV that the coupling takes from the gap in r²SCAN on this structure.", "The remaining notes are on the crystal's structure and ground state.", "The crystal's relaxation moved far from the starting structure."]}, "run_times": {"this_property": ["HSE06 single point with band energies (16 atoms, 49 k-points, bands at 6 k-points): 37 s on 16 vCPUs (AMD EPYC).", "r²SCAN single point, 2 runs (16 atoms): 11 s (36 k-points) and 22 s (200 k-points) on 4 vCPUs (AMD EPYC).", "r²SCAN single point with band energies (16 atoms, 36 k-points, bands at 42 k-points): 8 s on 16 vCPUs (AMD EPYC).", "r²SCAN single point with band energies, 2 runs (16 atoms, 36 k-points): 16 s (bands at 10 k-points) and 27 s (bands at 32 k-points) on 4 vCPUs (AMD EPYC).", "r²SCAN+SOC single point with band energies (16 atoms, 36 k-points, with a search for the band edges over many further k-points): 45 s on 16 vCPUs (AMD EPYC).", "Together these used 29 vCPU-minutes.", "Of these, the runs added for a study of the band edges with spin–orbit coupling (methods run: r²SCAN, r²SCAN+SOC) used 19 vCPU-minutes.", "A calculation may also rest on runs that weren't added for it."]}}